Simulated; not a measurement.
{"formula": "Ba4HfN4", "space_group": "P-1", "property": "band gap", "method": {"name": "HSE06, without phonons or spin–orbit coupling, but for the values that name the coupling", "program": "dft", "known_error": "In our tests on 150 semiconductors to which it gave 1 to 4 eV, HSE06 missed the measured gap by 0.3 eV on average, and was up to about 1 eV too narrow in ionic ones."}, "notes": ["The change that spin–orbit coupling makes to the gap is from HSE06 made self-consistent with it.", "Coordinates of k are in the reciprocal axes of the conventional cell."], "structure": {"cell": {"a": 6.832, "b": 6.849, "c": 9.959, "alpha": 71.66, "beta": 78.72, "gamma": 65.77}, "sites": [["Ba", "2i", 0.2135, 0.477, 0.1189], ["Ba", "2i", 0.2383, 0.9197, 0.3395], ["Ba", "2i", 0.2445, 0.2623, 0.5363], ["Ba", "2i", 0.2829, 0.0068, 0.9381], ["Hf", "2i", 0.279, 0.6589, 0.7424], ["N", "2i", 0.0369, 0.8267, 0.872], ["N", "2i", 0.1118, 0.6789, 0.5807], ["N", "2i", 0.4449, 0.3484, 0.8731], ["N", "2i", 0.4853, 0.8304, 0.6845]], "relaxed_in": "r²SCAN", "starting_structure": "a guess, made by putting other elements into a known structure and scaling its cell"}, "values": {"band_gap_eV": 1.82, "gap_type": "direct", "valence_top_at": "zone-boundary point k = (0.5, 0.5, 0)", "conduction_bottom_at": "zone-boundary point k = (0.5, 0.5, 0)", "least_direct_gap_eV": 1.82, "band_gap_with_spin_orbit_eV": 1.82, "least_direct_gap_with_spin_orbit_eV": 1.82}, "ground_state": {"method": "r²SCAN", "program": "dft", "energy_above_hull_meV_per_atom": 17, "band_gap_eV": 1.28, "band_gap_with_spin_orbit_eV": 1.28, "magnetic_order": "none"}, "notes_on_the_results": {"notes": ["The conduction bands are as low at Γ, to within 0.01 eV."]}, "run_times": {"this_property": ["HSE06 single point with band energies (18 atoms, 48 k-points, bands at 4 k-points): 34 s on 32 vCPUs (AMD EPYC).", "HSE06 single point with band energies (18 atoms, 12 k-points, bands at 1 k-point): 23 s on 16 vCPUs (AMD EPYC).", "HSE06+SOC single point with band energies (18 atoms, 12 k-points, bands at 1 k-point): 97 s on 32 vCPUs (AMD EPYC).", "Together these used 76 vCPU-minutes."]}}